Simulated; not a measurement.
{"title": "Ordered monolayers of R–Si(OH)₃ (R = dodecyl) on hydroxylated wurtzite ZnO(0001), with 5.6 bridging OH per nm²", "method": "Plane-wave PAW DFT in VASP 6.6.1, at 0 K with no vibrations. rev-vdW-DF2 relaxed the structures, and r²SCAN+rVV10, optB88-vdW and BEEF-vdW are single points on those. The three vdW-DFs use VASP's recommended PAW datasets at 500 eV, and r²SCAN+rVV10 harder ones at 600 eV. The single points have real-space projectors, a dipole correction and on a metal a finer mesh of k-points than the relaxations. Smearing is Gaussian, of 0.15 eV on a metal and otherwise 0.03, and energies are extrapolated to none. At each density, rigid molecules with extended chains were packed from random starts, the learned potential PET-MAD-S with D3 relaxed and varied the best of those, and DFT relaxed the lowest few. The free molecule is the lowest of up to four conformers, with its chain extended.", "known_errors": "This kind of calculation missed our marks against measured monolayers, each of which was compared at its measured density, or else at the one with the lowest energy per molecule. For 33 layers the change of work function was off by 0.5 to 0.6 eV (69 to 87%, by the functional), mostly too negative, which is about as poor as guessing one value. Only 8 of those were measured from a clean face, and there rev-vdW-DF2 was off by 0.4 eV (56%). The tilts of 22 were off by 23° (109%), mostly too large. The thicknesses of 13 were off by 18%, and the densities of 18 by 19%, both mostly too small. The energies are unchecked. A second, harder search of 55 random layers found a packing over 0.1 eV lower for 3 of them, by up to 0.3 eV (16%). It moved their changes of work function, which depend strongly on the packing, by about 0.14 eV (12%) on average, and by up to 1.6 eV. Finer k-points moved 16 layers' energies by at most 0.02 eV (0.3% on average). The layer is a perfect crystal with at most three molecules in its cell, on a flat face. So small a cell can space the heads unevenly, which overstates a layer's crowding. A real layer has disordered chains, domains and pinholes, and may rebuild the face, as thiolates do on Cu, Ag and Au by binding adatoms. The search started from the stated form of the head, with acidic protons free to move, so another form may be lower. No barrier to forming the layer, or to its falling apart, was calculated. The energies leave out the entropy that a gas loses on binding, and any solvent, so they don't by themselves say which density forms. Its silanols aren't condensed with each other, as a real silane layer's partly are.", "face": {"name": "hydroxylated wurtzite ZnO(0001), with 5.6 bridging OH per nm²", "made": "The slab was cut from the bulk crystal, with 4 bilayers, of which the lowest 2 are held. It has one OH for every two top Zn, at places that were sought with the learned potential PET-MAD and ranked in r²SCAN+rVV10. Its back has H on half of the O, which fills its bands. It keeps the lattice constants of r²SCAN+rVV10, and was relaxed again in each layer's own cell.", "caveat": "The slab is undoped, so the field of the crystal's spontaneous polarisation isn't screened by carriers."}, "molecule": {"formula": "C₁₂H₂₈O₃Si", "smiles": "O[Si](O)(O)CCCCCCCCCCCC", "R": "dodecyl"}, "equation": "O–H* + R–Si(OH)₃ → O–Si(OH)₂R* + H₂O", "notation": "* marks what is on the face, and a negative energy is downhill from the clean face and the gas. A tilt is from the face's normal, and the thickness runs from the clean face's highest atom to each molecule's highest, both other than H, and is averaged over the cell's molecules. The change of work function is that of the vacuum level over the face, against that under the slab. It leaves out band bending.", "layers": [{"molecules_per_nm²": 3.7, "area_per_molecule_Å²": 27.0, "molecules_in_the_cell": 2, "k_points": "2×3", "energy_of_the_equation_per_molecule_eV": {"rev-vdW-DF2": -2.44, "r²SCAN+rVV10": -2.53, "optB88-vdW": -2.91, "BEEF-vdW": -1.88}, "energy_per_area_in_rev-vdW-DF2_eV_per_nm²": -9.0, "change_of_work_function_eV": {"rev-vdW-DF2": 1.69, "r²SCAN+rVV10": 1.85, "optB88-vdW": 1.7, "BEEF-vdW": 1.75}, "tilt_of_each_tail_degrees": [49, 50], "thickness_Å": 12.0, "gauche_bonds_within_the_cell's_tails": 0, "each_molecule's_bonds_to_the_face_Å": ["Si–O 1.63, O–Zn 1.97, O–Zn 2.09", "Si–O 1.63, O–Zn 2.06"], "packings_relaxed_with_the_potential": 80, "DFT's_other_packings_above_it_eV_per_molecule": [0.05, 0.09], "doubts": ["Some of these results are doubtful; see the notes after them."], "notes_on_the_results": {"doubts": ["Protons moved as it relaxed. In each cell the molecules have given 1 to the face, where by the equation they give none. The values are of the relaxed structure.", "Protons have made water of 1 of the face's own O in each cell, which stays in the layer.", "One of the face's O has moved by 2.5 Å under the layer, and the values include that change of the face."]}}], "structure_of_one_layer": {"molecules_per_nm²": 3.7, "cell_Å": [[-5.587, 6.451, 0.0], [-5.587, -3.226, 0.0], [0.0, 0.0, 48.0]], "atoms_Å": ["O -4.73 1.58 1.96 held", "H -4.72 1.58 1.00 held", "O -7.50 -0.03 2.00 held", "Zn -3.69 3.19 2.63 held", "Zn -6.70 -1.64 2.59 held", "O -3.84 3.18 4.56 held", "O -6.57 -1.64 4.59 held", "Zn -4.72 1.56 5.27 held", "Zn -7.54 -0.03 5.17 held", "O -4.77 1.56 7.25", "O -7.58 -0.04 7.19", "Zn -3.83 3.16 7.95", "Zn -6.61 -1.64 7.82", "O -3.89 3.10 9.95", "O -6.56 -1.64 9.80", "Zn -4.87 1.54 10.72", "Zn -7.59 -0.11 10.50", "O -5.43 1.01 12.52", "O -4.73 4.80 1.96 held", "H -4.72 4.80 1.00 held", "O -7.50 3.20 2.00 held", "Zn -9.28 3.19 2.63 held", "Zn -6.70 1.58 2.59 held", "O -9.42 3.18 4.56 held", "O -6.57 1.59 4.59 held", "Zn -4.72 4.79 5.27 held", "Zn -7.54 3.20 5.17 held", "O -4.71 4.79 7.24", "O -7.54 3.19 7.17", "Zn -9.37 3.19 7.90", "Zn -6.65 1.57 7.89", "O -9.36 3.20 9.89", "O -6.72 1.56 9.90", "Zn -4.71 4.80 10.55", "Zn -7.49 3.27 10.50", "O -4.83 4.86 12.49", "O -4.73 -1.65 1.96 held", "H -4.72 -1.65 1.00 held", "O -1.92 -0.03 2.00 held", "Zn -3.69 -0.04 2.63 held", "Zn -6.70 4.81 2.59 held", "O -3.84 -0.05 4.56 held", "O -6.57 4.81 4.59 held", "Zn -4.72 -1.66 5.27 held", "Zn -1.95 -0.03 5.17 held", "O -4.71 -1.64 7.24", "O -1.97 -0.02 7.17", "Zn -3.80 -0.01 7.94", "Zn -6.61 4.82 7.81", "O -3.80 0.02 9.92", "O -6.56 4.84 9.78", "Zn -4.74 -1.65 10.50", "Zn -1.91 -0.02 10.52", "O 1.21 1.79 12.50", "H 1.08 2.77 12.66", "Si -6.33 5.17 13.06", "O -7.41 3.95 12.47", "O -7.05 6.50 12.44", "C -6.29 5.01 14.92", "C -5.11 5.77 15.58", "C -4.43 4.99 16.71", "C -3.17 5.69 17.23", "C -2.49 4.95 18.38", "C -1.21 5.64 18.87", "C -0.56 4.94 20.07", "C 0.72 5.62 20.55", "C 1.37 4.93 21.75", "C 2.65 5.61 22.22", "C 3.31 4.91 23.42", "C 4.60 5.58 23.88", "H -7.55 3.06 13.00", "H -3.43 7.98 12.66", "H -6.17 3.93 15.11", "H -7.26 5.29 15.38", "H -5.47 6.74 15.97", "H -4.34 6.03 14.83", "H -5.14 4.83 17.53", "H -4.15 3.99 16.33", "H -2.45 5.81 16.39", "H -3.43 6.72 17.56", "H -3.20 4.85 19.23", "H -2.25 3.92 18.07", "H -1.44 6.69 19.15", "H -0.49 5.70 18.04", "H -1.29 4.89 20.90", "H -0.33 3.89 19.80", "H 0.50 6.68 20.81", "H 1.45 5.66 19.71", "H 0.64 4.89 22.58", "H 1.59 3.88 21.49", "H 3.38 5.65 21.39", "H 2.44 6.66 22.49", "H 3.52 3.86 23.15", "H 2.59 4.87 24.26", "H 5.06 5.05 24.72", "H 4.41 6.62 24.20", "H 5.34 5.62 23.06", "Si -6.74 0.52 13.34", "O -7.53 -0.69 12.48", "O -7.93 1.69 13.41", "C -6.22 -0.06 15.03", "C -5.02 0.73 15.59", "C -4.39 0.09 16.83", "C -3.13 0.81 17.30", "C -2.44 0.11 18.48", "C -1.17 0.81 18.94", "C -0.49 0.11 20.12", "C 0.80 0.80 20.58", "C 1.46 0.10 21.77", "C 2.74 0.79 22.24", "C 3.41 0.09 23.42", "C 4.69 0.78 23.89", "H -7.27 -1.70 12.59", "H -8.90 1.55 13.14", "H -5.94 -1.12 14.93", "H -7.08 -0.02 15.73", "H -5.33 1.77 15.83", "H -4.25 0.83 14.81", "H -5.13 0.04 17.65", "H -4.13 -0.96 16.58", "H -2.42 0.88 16.45", "H -3.38 1.85 17.58", "H -3.15 0.04 19.32", "H -2.20 -0.93 18.19", "H -1.40 1.86 19.22", "H -0.46 0.88 18.10", "H -1.20 0.05 20.97", "H -0.26 -0.94 19.84", "H 0.57 1.85 20.85", "H 1.51 0.85 19.73", "H 0.75 0.05 22.61", "H 1.69 -0.95 21.49", "H 3.46 0.85 21.40", "H 2.52 1.84 22.51", "H 3.64 -0.95 23.14", "H 2.69 0.03 24.26", "H 5.17 0.24 24.72", "H 4.48 1.81 24.23", "H 5.42 0.85 23.07"]}, "run_times": ["rev-vdW-DF2 relaxation of a molecule in VASP, with the learned potential PET-MAD-S choosing the steps (44 atoms): 542 s on 32 vCPUs (AMD EPYC).", "single points of a molecule in VASP, in rev-vdW-DF2, optB88-vdW, BEEF-vdW (44 atoms): 470 s on 32 vCPUs (AMD EPYC).", "single points of a molecule in VASP, in r²SCAN+rVV10 (44 atoms): 530 s on 32 vCPUs (AMD EPYC).", "rev-vdW-DF2 relaxation of a molecule in VASP, with the learned potential PET-MAD-S choosing the steps (3 atoms): 206 s on 8 vCPUs (AMD EPYC).", "single points of a molecule in VASP, in rev-vdW-DF2, optB88-vdW, BEEF-vdW (3 atoms): 410 s on 8 vCPUs (AMD EPYC).", "single points of a molecule in VASP, in r²SCAN+rVV10 (3 atoms): 295 s on 8 vCPUs (AMD EPYC).", "search over packings with the learned potential PET-MAD-S and D3 (139 atoms): 1,135 s on 32 vCPUs (AMD EPYC).", "rev-vdW-DF2 relaxation in VASP, with the learned potential PET-MAD-S choosing the steps, 5 runs (57 to 139 atoms): 329 to 1,210 s each on 32 vCPUs (AMD EPYC, Intel Xeon).", "single points in VASP, in rev-vdW-DF2, optB88-vdW, BEEF-vdW, 2 runs (57 to 139 atoms): 673 to 714 s each on 32 vCPUs (AMD EPYC, Intel Xeon).", "single points in VASP, in r²SCAN+rVV10, 2 runs (57 to 139 atoms): 1,260 to 2,579 s each on 32 vCPUs (AMD EPYC).", "single points in VASP, in rev-vdW-DF2, with spin (139 atoms): 680 s on 32 vCPUs (Intel Xeon)."]}